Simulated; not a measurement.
{"formula": "Ca4Hg3Cd", "space_group": "R-3m", "property": "Bader charges", "method": {"name": "r²SCAN, with Bader's analysis of the density", "program": "our DFT code", "known_error": "In our tests on over 100 crystals, our DFT code's and VASP's mean charges of an element differed by 0.01 e in the median, and by about 0.3 e at most, in perchlorates, where our DFT code's match a calculation with all the electrons."}, "notes": ["A Bader charge is not an oxidation state: in a salt it's usually smaller, and in an alloy it also counts how the atoms share the space.", "Our own script averages the atoms' charges, and gives any maximum of the density on a bond between two like atoms of a non-metal or metalloid to those atoms.", "Electrons between the atoms, as in an electride, count as an atom's unless the density has a maximum there.", "The values leave out spin–orbit coupling."], "values": {"mean_charges_e": {"Ca": 1.35, "Hg": -1.44, "Cd": -1.09}, "mean_basin_volumes_Å3": {"Ca": 15.2, "Hg": 39.0, "Cd": 36.2}}, "structure": {"cell": {"a": 5.327, "c": 26.14}, "sites": [["Ca", "6c", 0, 0, 0.1231], ["Ca", "6c", 0, 0, 0.3733], ["Hg", "3a", 0, 0, 0], ["Hg", "6c", 0, 0, 0.247], ["Cd", "3b", 0, 0, 0.5]], "relaxed_in": "r²SCAN", "starting_structure": "a guess, made by putting other elements into another crystal's structure, and relaxing or resizing it with learned potentials"}, "ground_state": {"method": "r²SCAN", "program": "our DFT code", "energy_above_hull_meV_per_atom": 1, "magnetic_order": "none"}, "run_times": {"this_property": ["Our DFT code, r²SCAN single point with Bader charges (8 atoms, 500 k-points): 28 s on 4 vCPUs (Intel Xeon)."]}}